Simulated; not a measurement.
{"series": "The slip by [0 0 1] on (0 1 0) in MnP-type crystals", "what_changes": "the crystal", "about": "These values are gathered from the members' own records, and the series may have further members that aren't given here. A pair of members is compared in the methods that have both. The methods disagree on it if two put it in opposite orders, each by more than any stated margin, and it's otherwise too close to tell if one is within that margin. Signs are counted likewise. A percentage is null where the mean size is within the margin. Agreement between methods doesn't show that they're right.", "quantities": [{"quantity": "the highest energy on the straight path, in mJ/m²", "methods_and_checks": ["r²SCAN relaxed a member in the DFT code, with plane waves and PAW, and any other functional is a single point on that structure, scaled to its own volume but for HSE06 and TASK. The energy of slip hasn't been checked against measurements."], "members": [{"member": "NiSi", "r2SCAN": 1927.0, "PBEsol": 1941.0, "RPBE": 1662.0, "LDA": 2017.0}, {"member": "NiGe", "r2SCAN": 1672.0, "PBEsol": 1729.0, "RPBE": 1394.0, "LDA": 1819.0}, {"member": "PdSi", "r2SCAN": 1268.0, "PBEsol": 1360.0, "RPBE": 1127.0, "LDA": 1406.0}, {"member": "PdGe", "r2SCAN": 1190.0, "PBEsol": 1284.0, "RPBE": 998.0, "LDA": 1353.0}, {"member": "IrSi", "r2SCAN": 1593.0, "PBEsol": 1667.0, "RPBE": 1449.0, "LDA": 1688.0}, {"member": "PtSi", "r2SCAN": 1620.0, "PBEsol": 1631.0, "RPBE": 1424.0, "LDA": 1669.0}, {"member": "PtGe", "r2SCAN": 1440.0, "PBEsol": 1457.0, "RPBE": 1203.0, "LDA": 1512.0}], "agreement": {"margin": 5.0, "all methods": {"on_each_member's_sign": {"agree": 7, "disagree": 0}, "on_each_pair's_order": {"agree": 18, "disagree": 3}}, "PBEsol against r2SCAN": {"on_each_member's_sign": {"agree": 7, "disagree": 0}, "on_each_pair's_order": {"agree": 20, "disagree": 1}, "mean_difference": 51.3, "mean_absolute_difference_as_percent_of_the_mean_size": 3.4, "mean_absolute_difference_in_changes_between_members_as_percent_of_their_mean_size": 14.4}, "RPBE against r2SCAN": {"on_each_member's_sign": {"agree": 7, "disagree": 0}, "on_each_pair's_order": {"agree": 18, "disagree": 3}, "mean_difference": -208.0, "mean_absolute_difference_as_percent_of_the_mean_size": 13.6, "mean_absolute_difference_in_changes_between_members_as_percent_of_their_mean_size": 21.8}, "LDA against r2SCAN": {"on_each_member's_sign": {"agree": 7, "disagree": 0}, "on_each_pair's_order": {"agree": 20, "disagree": 1}, "mean_difference": 108.0, "mean_absolute_difference_as_percent_of_the_mean_size": 7.0, "mean_absolute_difference_in_changes_between_members_as_percent_of_their_mean_size": 16.9}}}]}